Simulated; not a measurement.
{"reaction": "Ir(Me-amd)(CO)2 + H2O → IrH(Me-amd)(OH)(CO)2", "what": "Oxidative addition in the gas: the metal inserts into the O–H bond of H2O.", "abbreviations": {"Me-amd": "N,N'-dimethylacetamidinate, C4H9N2"}, "about": "One reaction of two uncharged molecules in the gas. The first is a precursor for atomic layer or chemical vapour deposition, a fragment of one or the product of its earlier exchanges, and the other a co-reactant, etchant, by-product or radical that it may meet. Such reactions run where doses overlap, and are only analogues of those on a surface. The reaction was listed by rule, so the same pair may react faster in another way, and its molecules may never have been made. Each is taken as a monomer, though some, such as BH3 and many of Al's, dimerise. Formulas show which atoms are joined, and no multiple bonds.", "method": {"program": "PySCF 2.15.1, in Gaussian basis sets with density fitting. Elements beyond Kr have scalar-relativistic core potentials, and lighter ones no relativity.", "search": "The learned potential OrbMol-v2 searched each molecule's shapes, conformers and spins. It sought the path from random guesses with the bonds half made, and by drawing the free molecules together, and followed each saddle down on both sides. Isomers of one complex are taken to interconvert freely.", "structures": "The lowest few forms of each molecule and the lowest path's saddles were relaxed in ωB97X-D3(BJ), in def2-TZVP with def2-SVP on C and H. So were that path's intermediates, and the reactants' complex and the deepest one where the potential binds them by over 34 kJ/mol, in one whole spin. That functional also gave the harmonic vibrations (by finite differences), the dipoles, the Mayer bond orders and the Hirshfeld charges, whose free atoms are spherical, spin-restricted Hartree–Fock ones.", "energies": "Single points on those structures in def2-TZVPD, with no counterpoise correction. ωB97M-V is the main method, and each molecule has the spin that is lowest in it. Open shells are unrestricted, and so is a singlet saddle, pair's complex or molecule with a partly filled d shell, where ωB97X-D3(BJ) finds that lower. Those states were tested for stability only in that functional, from which the others start. The d⁰ molecules of Cr, Ru and Os were tested too, unless a doubt says otherwise, but are taken as open shells only where all four functionals prefer that by 8 kJ/mol or more, since exact exchange favours it. Other singlet molecules are restricted and untested. r²SCAN has no exact exchange, and usually puts barriers too low. Spin–orbit coupling is left out, but for the levels of free O, OH and halogen atoms, which are from separate first-order PBE0 runs in our DFT code.", "thermal_terms": "Ideal gases at 1 bar, of rigid rotors with unscaled harmonic vibrations, each in one conformer. The entropy of modes under about 100 cm⁻¹ is damped by Grimme's formula. All the methods share these terms.", "rates": "Transition-state theory from the free reactants over each saddle, with Eckart's tunnelling. That is in series with their meeting, as hard spheres 5 Å across, and with the products' parting, by detailed balance with such a meeting (or for a single product, with its falling apart at kT/h). They're forward rates, in the limit of high pressure, with any complex in a steady state. An error of 10 kJ/mol changes one eightfold at 300 °C. The shared entropies' error can be tenfold too, and isn't in the spread."}, "known_errors": ["Against measurements on small molecules, ωB97M-V missed three of our five marks. Its reaction enthalpies are off by 7 kJ/mol on average (8%) in 27 cases with no transition metal, which passed, and by 20 (24%) in 14 with one, which missed. Its 16 rates of abstraction are off threefold on average, which passed. Its 12 other rates are off twentyfold, and their changes between like cases by 106%, which missed. The worst are its only two of transition metals: Ti(NMe2)4 with NH3 is ten million times too slow, for no known reason, and Fe(CO)4 with H2, which changes spin, 20,000 times too fast. Its 20 activation energies are off by 7 kJ/mol (42%), which missed. In that order CCSD(T), which lacks that Ti case, is off by 6%, 16%, elevenfold, eightfold and 21%. Four more cases have no calculated rate. Nearly all the rates are of silanes and germanes, and none is of Mo, W, Ru, Rh or Ir, nor of an exchange between centres, a silylation, an addition to an oxo or a transfer of O.", "In 47 random cases with a rate, most of them small, a separate search from other random starts gave one over ten times higher in 1 (2%), by 300,000 times, and over ten times lower in 2.", "DFT refines only the potential's lowest saddle for a stage, unless that fails. "], "molecules": {"Ir(Me-amd)(CO)2": {"spin": "singlet", "charges_e": ["Ir +0.06"], "dipole_D": 4.9, "symmetry_number": 1}, "H2O": {"spin": "singlet", "reacting_bonds": ["O–H 0.96 Å, order 1.00"], "dipole_D": 2.05, "symmetry_number": 2}, "IrH(Me-amd)(OH)(CO)2": {"spin": "singlet", "reacting_bonds": ["Ir–O 2.02 Å, order 0.75", "Ir–H 1.60 Å, order 0.87"], "charges_e": ["Ir +0.25"], "dipole_D": 1.95, "symmetry_number": 1}}, "the_parted_bond_in_the_product": "O–H 2.60 Å, order 0.00", "reaction_enthalpy_at_298_K_kJ_mol": {"ωB97M-V": 18.5, "PW6B95-D3(BJ)": 33.3, "PBE0-D3(BJ)": 27.1, "r²SCAN-D4": 6.3, "range": "27.0 kJ/mol, 127% of their mean size", "signs": "agree"}, "of_which_zero_point_kJ_mol": 6.1, "reaction_entropy_at_298_K_J_mol_K": -161.2, "ωB97M-V_reaction_free_energy_at_1_bar_kJ_mol": {"100 °C": 78.3, "200 °C": 93.7, "300 °C": 108.7, "400 °C": 123.5}, "paths": [{"whole_spin": "singlet", "tries": 264, "path": "The lowest found. A lower one may exist.", "stages": [{"saddle_between": "the reactants' complex and the product, by descents on the potential, whose saddle is like this one", "imaginary_mode_cm-1": "1364i", "enthalpy_over_the_free_reactants_at_298_K_kJ_mol": {"ωB97M-V": 154.0, "PW6B95-D3(BJ)": 160.4, "PBE0-D3(BJ)": 150.2, "r²SCAN-D4": 127.5, "range": "32.9 kJ/mol, 22% of their mean size", "signs": "agree"}, "of_which_zero_point_kJ_mol": -1.9, "entropy_at_298_K_J_mol_K": -151.8, "parting": ["O–H 1.36 Å, order 0.38"], "forming": ["Ir–O 2.10 Å, order 0.53", "Ir–H 1.65 Å, order 0.60"], "charge_on_the_first_reactants_atoms_e": 0.09, "structure_Å": "Ir 0.00 0.00 0.00; C -1.89 -1.11 2.90; H -2.27 -0.40 3.66; H -1.61 -2.05 3.42; H -2.72 -1.35 2.23; N -0.80 -0.56 2.13; C 0.35 -0.22 2.63; C 0.72 -0.23 4.09; H 1.68 -0.75 4.24; H -0.05 -0.72 4.70; H 0.85 0.80 4.45; N 1.23 0.15 1.67; C 2.42 0.93 1.93; H 2.20 1.99 2.15; H 2.99 0.52 2.79; H 3.07 0.89 1.05; C -1.09 -0.29 -1.51; O -1.74 -0.48 -2.43; C -0.28 1.83 -0.07; O -0.38 2.97 -0.12; O 0.94 -1.86 -0.30; H 1.52 -1.91 0.47; H 1.23 -0.66 -0.88"}], "lowest_complexes_found": [{"what": "the reactants' complex", "enthalpy_over_the_free_reactants_at_298_K_kJ_mol": {"ωB97M-V": -23.9, "PW6B95-D3(BJ)": -21.9, "PBE0-D3(BJ)": -23.4, "r²SCAN-D4": -26.5, "range": "4.6 kJ/mol, 19% of their mean size", "signs": "agree"}, "entropy_at_298_K_J_mol_K": -128.4, "parting": ["O–H 0.97 Å, order 0.95"], "forming": ["Ir–O 3.39 Å, order 0.00", "Ir–H 2.49 Å, order 0.10"], "charge_on_the_first_reactants_atoms_e": 0.03}]}], "rates": {"°C": [100, 200, 300, 400], "log10_rate_constant_cm3_per_molecule_and_s": {"ωB97M-V": [-35.2, -30.8, -27.7, -25.6], "PW6B95-D3(BJ)": [-36.1, -31.5, -28.3, -26.1], "PBE0-D3(BJ)": [-34.7, -30.3, -27.4, -25.3], "r²SCAN-D4": [-31.5, -27.8, -25.3, -23.5], "range": [4.6, 3.7, 3.0, 2.6]}, "ωB97M-V_log10_chance_per_collision": [-26.0, -21.5, -18.6, -16.4], "ωB97M-V_limited_at_300_°C_by": "a saddle", "ωB97M-V_tunnelling_factor_at_the_highest_saddle": [4.5, 2.3, 1.7, 1.5]}, "doubts": ["A single product has to lose its energy in collisions, so at a reactor's low pressure the rate can be far lower, or the product may fall apart in another way."], "run_times": ["search over shapes, conformers and spins, with the learned potential OrbMol-v2, 3 runs (3 to 23 atoms): 13 to 305 s each on 4 vCPUs (AMD EPYC, Intel Xeon).", "ωB97X-D3(BJ) relaxations and vibrations, and single points in four functionals, in PySCF, 2 runs (20 to 23 atoms): 1,633 to 3,223 s each on 16 vCPUs (AMD EPYC).", "ωB97X-D3(BJ) relaxations and vibrations, and single points in four functionals, in PySCF (3 atoms): 18 s on 4 vCPUs (AMD EPYC).", "search for a reaction's path, with the learned potential OrbMol-v2, 3 runs (23 atoms): 932 to 1,471 s each on 16 vCPUs (AMD EPYC, Intel Xeon).", "ωB97X-D3(BJ) saddle search and vibrations, and single points in four functionals, in PySCF (23 atoms): 1,591 s on 16 vCPUs (AMD EPYC).", "ωB97X-D3(BJ) relaxation of a complex, its vibrations, and single points in four functionals, in PySCF (23 atoms): 1,978 s on 16 vCPUs (AMD EPYC)."]}